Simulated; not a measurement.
{"material": "P-3m1 CaZn₂P₂(0001) on F-43m GaP(111)B", "family": "junctions of semiconductors and insulators", "design": {"substrate": "GaP", "film": "CaZn2P2", "fit": 1}, "method": "One abrupt interface between two stoichiometric slabs in vacuum, at 0 K, with the film strained to the substrate. Indices are on the axes of each space group's standard setting. Each crystal was relaxed beforehand in r²SCAN+rVV10 in VASP. The learned potential PET-MAD ranked its faces and endings, and with D3 chose the arrangement, and but for magnetic metals and some other magnets set the film's thinning and inner displacements and each slab's far face, which DFT holds as they are. r²SCAN+rVV10 in our DFT code (PAW, 480 eV, dipole correction) relaxed up to 6 Å on each side of the interface, and the same atoms of each slab alone, for up to three pairs of endings. The values are those of the pair with the highest work of separation less the cost of its two cuts, which is the potential's less what the bare slabs gain in DFT. Band edges are those of the unstrained bulk crystals in HSE06, plus any spin–orbit shift from r²SCAN in VASP, lined up by the atoms' potentials in each slab's middle, and followed to the interface along any field there.", "check_against_measurements": {"summary": "The valence offsets were compared with published measurements on 103 pairs, whatever face was measured, and the conduction offsets on 40, many of them derived from measured gaps. They were 0.91 and 0.93 eV off (root mean square). Half of the valence offsets were within 0.38 eV, but 19 missed by over 1 eV, and the worst by 3.9 eV. Sorted afterwards, those with a face that is said to be made neutral by a partly filled plane, or with a warning of a field, did no better than predicting no change, and those with a gap of over 6 eV were about 1.2 eV off. The work and the dipole are unchecked. About a fifth of the library was added after this comparison: most of its magnets, ordered alloys and semimetals, every crystal of over 24 atoms, and those with Pr, Nd or a noble gas.", "properties": {"valence offset": {"bar": "missed, with a mean error in a change of 0.92 eV, against a bar of 0.35 and 1.76 for predicting no change", "least_change_taken_as_resolved": "0.95 eV"}, "conduction offset": {"bar": "missed, with a mean error in a change of 0.70 eV, against a bar of 0.35 and 1.42 for predicting no change", "least_change_taken_as_resolved": "0.95 eV"}}}, "known_limit": "Our DFT code often warns that a k-mesh, which is shifted off Γ, lacks the crystal's symmetry. For 107 bulk crystals with that warning, the HSE06 gaps were within 0.1 eV of VASP's. Its effect on the slabs is untested.", "warnings": ["Nothing tests how far the two crystals would react in time, or whether this interface could be grown. Other faces, endings or oxygen contents can give very different values."], "caution": "Some of these results are doubtful; see the notes after them.", "substrate": {"formula": "GaP", "space_group": "F-43m", "lattice_lengths_A": [5.434, 5.434, 5.434], "face": "(111)B", "cells_in_the_ending": 4, "outer_planes_before_relaxing": "Ga, P₄ at 2.4 Å", "on_the_relaxed_bare_face": "each element's outermost atom lies at a depth of 0.0 Å for Ga and 0.9 Å for P", "hse06_gap_eV": 2.21, "r2scan_rvv10_gap_without_spin_orbit_coupling_eV": 1.79, "spin_orbit_coupling_included": true, "bare_ionisation_energy_eV": 5.19, "bare_electron_affinity_eV": 2.97}, "film": {"formula": "CaZn2P2", "space_group": "P-3m1", "lattice_lengths_A": [4.004, 4.004, 6.79], "face": "(0001)", "cells_in_the_ending": 1, "outer_planes_before_relaxing": "Zn, P at 0.7 Å, Ca at 2.5 Å", "on_the_relaxed_bare_face": "each element's outermost atom lies at a depth of 0.0 Å for Zn, 0.4 Å for P and 2.4 Å for Ca", "note": "The lattice lengths are the unstrained crystal's, and the bare levels the strained film's.", "hse06_gap_eV": 1.5, "r2scan_rvv10_gap_without_spin_orbit_coupling_eV": 1.08, "spin_orbit_coupling_included": true, "bare_ionisation_energy_eV": 4.59, "bare_electron_affinity_eV": 3.09}, "fit": "4 cells of CaZn₂P₂(0001) on 4 of GaP(111)B, with [1-210] along [10-1], in 51.2 Å² and 144 atoms; the film is strained by −4.0% and −4.0% in the plane and +2.4% along its normal", "values": {"valence_offset_eV": 0.68, "conduction_offset_eV": -0.04, "work_of_separation_J_per_m2": 1.3, "shortest_distance_across_A": 2.25, "interface_dipole_eV": 0.08, "alignment": "between types I and II, as the two conduction edges are nearly level"}, "standard_errors": {}, "definitions": {"valence_offset_eV": "The film's valence edge less the substrate's.", "conduction_offset_eV": "The film's conduction edge less the substrate's.", "work_of_separation_J_per_m2": "The energy to part the interface into two relaxed slabs, with the film still strained.", "shortest_distance_across_A": "The shortest distance between an atom of the substrate and one of the film.", "interface_dipole_eV": "How far joining raises the film's levels against the substrate's, from where a common vacuum level puts them."}, "search": ["the learned potential PET-MAD, with D3's dispersion, relaxed 32 placings of 2 pairs of endings, and has a work of separation of 1.47 J/m² for this one", "GaP(111)B is made neutral by a partly filled outer plane, and ends, before relaxing and in 4 cells of its face, in Ga, P₄ at 2.4 Å", "CaZn₂P₂ ends, before relaxing and in one cell of its face, in Zn, P at 0.7 Å, Ca at 2.5 Å"], "other_endings": ["in the same DFT with GaP ending in P₃, Ga₄ at 0.8 Å, which ranks 0.41 J/m² behind: valence offset +0.59 eV, conduction offset −0.12 eV, dipole −1.32 eV and work of separation 1.01 J/m², with a bare ionisation energy of 6.50 eV for GaP and Zn–P nearest across (its joined cell's furthest atom, of Ga, moved 0.29 Å; less sure, for a field in a slab, next to no gap in the joined cell and states deep in a bare slab's gap)"], "bonding": "shortest distance across 2.25 Å (P–Ga, the film's atom first); contacts within 1.17 times their covalent radii and 0.7 Å of both atoms' shortest: P–Ga 2.0 per nm² at 2.25 Å, Zn–P 7.8 per nm² at 2.37–2.55 Å, Zn–Ga 5.9 per nm² at 2.75 Å", "structure": {"cell_A": [[7.685, 0.0, 0.0], [-3.843, 6.656, 0.0], [0.0, 0.0, 64.0]], "symbols": "Ga Ga Ga P P P P Ga Ga Ga Ga P P P P Ga Ga Ga Ga P P P P Ga Ga Ga Ga P P P P Ga Ga Ga Ga P P P P Ga Ga Ga Ga P P P P Ga Ga Ga Ga P P P P Ga Ga Ga Ga P P P P Ga Zn P Ca P Zn Zn P Ca P Zn Zn P Ca P Zn Zn P Ca P Zn Zn P Ca P Zn Zn P Ca P Zn Zn P Ca P Zn Zn P Ca P Zn Zn P Ca P Zn Zn P Ca P Zn Zn P Ca P Zn Zn P Ca P Zn Zn P Ca P Zn Zn P Ca P Zn Zn P Ca P Zn Zn P Ca P Zn", "substrate_atoms": 64, "positions_from_the_learned_potential_A": [[0.14, 4.36, 6.76], [1.92, 1.27, 6.76], [3.71, 4.36, 6.76], [4.05, 2.1, 6.86], [1.92, 5.79, 6.86], [-0.21, 2.1, 6.86], [-1.92, 5.55, 6.93], [1.92, 5.56, 9.25], [3.85, 2.22, 9.25], [-1.92, 5.55, 9.34], [-0.01, 2.22, 9.25], [5.77, 3.32, 10.07], [7.68, 0.01, 10.08], [1.92, 3.33, 10.06], [3.85, 0.01, 10.08], [-0.0, 0.0, 12.42], [-1.92, 3.33, 12.42], [3.84, 0.0, 12.42], [1.92, 3.33, 12.42], [0.0, 4.44, 13.2], [1.92, 1.11, 13.2], [3.84, 4.44, 13.2], [5.76, 1.11, 13.2], [1.92, 1.11, 15.56], [-0.0, 4.44, 15.56], [5.76, 1.11, 15.56], [3.84, 4.44, 15.56], [1.92, 5.55, 16.34], [3.84, 2.22, 16.34], [-1.92, 5.55, 16.34], [0.0, 2.22, 16.34], [3.84, 2.22, 18.69], [1.92, 5.55, 18.69], [-0.0, 2.22, 18.69], [-1.92, 5.55, 18.69], [-0.0, 0.0, 19.48], [-1.92, 3.33, 19.48], [3.84, 0.0, 19.48], [1.92, 3.33, 19.48], [-1.92, 3.33, 21.83], [-0.0, 0.0, 21.83], [1.92, 3.33, 21.83], [3.84, 0.0, 21.83], [1.92, 1.11, 22.62], [-0.0, 4.44, 22.62], [5.76, 1.11, 22.62], [3.84, 4.44, 22.62], [-0.01, 4.44, 24.96], [1.92, 1.11, 24.96], [3.84, 4.43, 24.96], [5.75, 1.12, 24.96], [3.84, 2.22, 25.82], [1.92, 5.55, 25.71], [-0.0, 2.22, 25.72], [-1.93, 5.55, 25.71], [1.99, 5.59, 28.04], [3.83, 2.22, 28.22], [-2.01, 5.59, 28.04], [-0.01, 2.13, 28.04], [-1.87, 3.36, 28.95], [3.84, 6.65, 28.98], [1.84, 3.37, 28.95], [-0.01, 6.58, 28.95], [-0.01, 4.44, 30.1], [3.83, 4.44, 57.24], [7.67, 0.01, 56.82], [1.91, 5.55, 54.88], [3.83, 4.45, 53.07], [7.67, 0.01, 52.32], [3.83, 4.45, 50.54], [7.67, 0.01, 49.78], [1.91, 5.56, 47.95], [3.83, 4.45, 46.12], [7.67, 0.01, 45.36], [3.83, 4.45, 43.58], [7.67, 0.01, 42.82], [1.91, 5.56, 41.0], [3.83, 4.45, 39.17], [7.67, 0.01, 38.41], [3.83, 4.45, 36.63], [7.67, 0.01, 35.91], [1.95, 5.58, 34.03], [3.83, 4.48, 32.24], [7.67, 0.0, 31.35], [1.91, 1.12, 57.24], [1.91, 3.34, 56.82], [-0.01, 2.23, 54.88], [1.91, 1.12, 53.07], [1.91, 3.34, 52.32], [1.91, 1.12, 50.54], [1.91, 3.34, 49.78], [-0.02, 2.23, 47.95], [1.91, 1.12, 46.12], [1.91, 3.34, 45.36], [1.91, 1.12, 43.58], [1.91, 3.34, 42.82], [-0.02, 2.23, 41.0], [1.91, 1.12, 39.17], [1.91, 3.34, 38.41], [1.91, 1.12, 36.63], [1.91, 3.34, 35.89], [-0.01, 2.18, 34.03], [1.87, 1.09, 32.24], [2.05, 3.25, 31.47], [-0.01, 4.44, 57.24], [3.83, 0.01, 56.82], [-1.94, 5.55, 54.88], [-0.01, 4.45, 53.07], [3.83, 0.01, 52.32], [-0.02, 4.45, 50.54], [3.83, 0.01, 49.78], [-1.94, 5.56, 47.95], [-0.02, 4.45, 46.12], [3.83, 0.01, 45.36], [-0.02, 4.45, 43.58], [3.83, 0.01, 42.82], [-1.94, 5.56, 41.0], [-0.02, 4.45, 39.17], [3.83, 0.01, 38.41], [-0.02, 4.45, 36.63], [3.83, 0.01, 35.89], [-1.98, 5.58, 34.03], [-0.01, 4.44, 32.35], [3.83, 0.17, 31.46], [5.75, 1.12, 57.24], [5.75, 3.34, 56.82], [3.83, 2.23, 54.88], [5.75, 1.12, 53.07], [5.75, 3.34, 52.32], [5.75, 1.12, 50.54], [5.75, 3.34, 49.78], [3.83, 2.23, 47.95], [5.75, 1.12, 46.12], [5.75, 3.34, 45.36], [5.75, 1.12, 43.58], [5.75, 3.34, 42.82], [3.83, 2.23, 41.0], [5.75, 1.12, 39.17], [5.75, 3.34, 38.41], [5.75, 1.12, 36.63], [5.75, 3.34, 35.89], [3.83, 2.23, 34.0], [5.79, 1.09, 32.24], [5.61, 3.25, 31.46]], "relaxed_positions_A": [[0.14, 4.36, 6.76], [1.92, 1.27, 6.76], [3.71, 4.36, 6.76], [4.05, 2.1, 6.86], [1.92, 5.79, 6.86], [-0.21, 2.1, 6.86], [-1.92, 5.55, 6.93], [1.92, 5.56, 9.25], [3.85, 2.22, 9.25], [-1.92, 5.55, 9.34], [-0.01, 2.22, 9.25], [5.77, 3.32, 10.07], [7.68, 0.01, 10.08], [1.92, 3.33, 10.06], [3.85, 0.01, 10.08], [0.0, 0.0, 12.42], [-1.92, 3.33, 12.42], [3.84, 0.0, 12.42], [1.92, 3.33, 12.42], [0.0, 4.44, 13.2], [1.92, 1.11, 13.2], [3.84, 4.44, 13.2], [5.76, 1.11, 13.2], [1.92, 1.11, 15.56], [0.0, 4.44, 15.56], [5.76, 1.11, 15.56], [3.84, 4.44, 15.56], [1.92, 5.55, 16.34], [3.84, 2.22, 16.34], [-1.92, 5.55, 16.34], [0.0, 2.22, 16.34], [3.84, 2.22, 18.69], [1.92, 5.55, 18.69], [0.0, 2.22, 18.69], [-1.92, 5.55, 18.69], [0.0, 0.0, 19.48], [-1.92, 3.33, 19.48], [3.84, 0.0, 19.48], [1.92, 3.33, 19.48], [-1.92, 3.33, 21.83], [0.0, 0.0, 21.83], [1.92, 3.33, 21.83], [3.84, 0.0, 21.83], [1.92, 1.11, 22.62], [0.0, 4.44, 22.62], [5.76, 1.11, 22.62], [3.84, 4.44, 22.62], [-0.0, 4.44, 24.96], [1.93, 1.12, 24.97], [3.84, 4.43, 24.97], [5.75, 1.12, 24.97], [3.84, 2.22, 25.83], [1.92, 5.55, 25.72], [-0.0, 2.22, 25.72], [-1.93, 5.55, 25.72], [1.98, 5.59, 28.06], [3.83, 2.22, 28.24], [-2.0, 5.59, 28.06], [-0.01, 2.14, 28.06], [-1.87, 3.36, 28.96], [3.83, 6.66, 28.98], [1.85, 3.37, 28.96], [-0.01, 6.59, 28.96], [-0.01, 4.44, 30.1], [3.83, 4.44, 57.28], [7.68, 0.0, 56.86], [1.91, 5.55, 54.91], [3.83, 4.44, 53.1], [7.68, 0.0, 52.35], [3.83, 4.44, 50.57], [7.68, 0.0, 49.81], [1.91, 5.55, 47.98], [3.83, 4.44, 46.15], [7.68, 0.0, 45.39], [3.83, 4.44, 43.62], [7.68, 0.0, 42.85], [1.91, 5.55, 41.03], [3.83, 4.44, 39.2], [7.68, 0.0, 38.44], [3.83, 4.44, 36.66], [7.67, 0.01, 35.94], [1.95, 5.58, 34.06], [3.83, 4.48, 32.25], [7.67, 0.01, 31.35], [1.91, 1.11, 57.28], [1.91, 3.33, 56.86], [-0.01, 2.22, 54.91], [1.91, 1.11, 53.1], [1.91, 3.33, 52.35], [1.91, 1.11, 50.57], [1.91, 3.33, 49.81], [-0.01, 2.22, 47.98], [1.91, 1.11, 46.15], [1.91, 3.33, 45.39], [1.91, 1.11, 43.62], [1.91, 3.33, 42.85], [-0.01, 2.22, 41.03], [1.91, 1.11, 39.2], [1.91, 3.33, 38.44], [1.91, 1.11, 36.66], [1.91, 3.33, 35.91], [-0.01, 2.18, 34.06], [1.88, 1.09, 32.25], [2.04, 3.26, 31.5], [-0.01, 4.44, 57.28], [3.83, 0.0, 56.86], [-1.93, 5.55, 54.91], [-0.01, 4.44, 53.1], [3.83, 0.0, 52.35], [-0.01, 4.44, 50.57], [3.83, 0.0, 49.81], [-1.93, 5.55, 47.98], [-0.01, 4.44, 46.15], [3.83, 0.0, 45.39], [-0.01, 4.44, 43.62], [3.83, 0.0, 42.85], [-1.93, 5.55, 41.03], [-0.01, 4.44, 39.2], [3.83, 0.0, 38.44], [-0.01, 4.44, 36.66], [3.83, 0.0, 35.91], [-1.97, 5.58, 34.06], [-0.01, 4.44, 32.35], [3.83, 0.16, 31.49], [5.76, 1.11, 57.28], [5.76, 3.33, 56.86], [3.83, 2.22, 54.91], [5.76, 1.11, 53.1], [5.76, 3.33, 52.35], [5.75, 1.11, 50.57], [5.75, 3.33, 49.81], [3.83, 2.22, 47.98], [5.76, 1.11, 46.15], [5.76, 3.33, 45.39], [5.75, 1.11, 43.62], [5.75, 3.33, 42.85], [3.83, 2.22, 41.03], [5.76, 1.11, 39.2], [5.76, 3.33, 38.44], [5.75, 1.11, 36.66], [5.76, 3.33, 35.91], [3.83, 2.22, 34.04], [5.79, 1.09, 32.25], [5.62, 3.26, 31.49]], "largest_force_eV_per_A": 0.04}, "notes_on_the_results": {"warnings": ["Alone, the slab of GaP has states deep in its gap, as a face that isn't fully reconstructed does. Its bare levels, the dipole and the work may therefore be far from a real surface's, and so may the line-up where the crystals hardly bond.", "The slab of CaZn₂P₂ carries a field, by which its levels are put 0.15 eV higher at the interface than in its middle. The values are less sure for that.", "In the slab of CaZn₂P₂, the elements' potentials have shifted from the bulk's by amounts that differ by 0.30 eV, and their mean places its edges.", "The joined cell has next to no gap in r²SCAN, so the offsets depend on how the states there are filled.", "The joined cell has rearranged, moving an atom of Ga in GaP by 2.5 Å, and another search could end elsewhere.", "Alone, the slab of GaP has rearranged, moving an atom of Ga by 2.5 Å. Its bare levels are that slab's, and the work is measured against it."]}, "run_times": ["structure search with the learned potential PET-MAD and D3 (144 atoms): 363 s on 16 vCPUs (AMD EPYC).", "r²SCAN+rVV10 potentials and edges of a bulk crystal in our DFT code, 2 runs (2 to 5 atoms): 3 to 6 s each on 16 vCPUs (AMD EPYC).", "HSE06 band edges of a bulk crystal in our DFT code, 2 runs (2 to 5 atoms): 8 s each on 16 vCPUs (AMD EPYC, Intel Xeon).", "r²SCAN+rVV10 relaxation of a slab in our DFT code, 5 runs (64 to 144 atoms): 112 to 2,731 s each on 16 vCPUs (AMD EPYC, Intel Xeon).", "r²SCAN+rVV10 single point of a slab in our DFT code, 5 runs (64 to 144 atoms): 32 to 617 s each on 16 vCPUs (AMD EPYC, Intel Xeon)."]}